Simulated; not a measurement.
{"material": "amorphous Sb₂₃As₁₇Se₆₀", "family": "chalcogenide glasses", "design": {"Ge": 0, "As": 17, "Sb": 23, "Si": 0, "Ga": 0, "chalcogens": {"Se": 100}}, "nominal_atomic_percent": {"Sb": 23, "As": 17, "Se": 60.0}, "method": "One small cell of this glass. Two learned potentials were used, both NEPs fitted to r²SCAN-D3. The second is the first, fitted further with 1,739 structures of Sb with S, Se or Te. The second quenched this cell from the melt, at the density of its own larger glasses. The first's quench, which is also among the runs, only gave the glass's own record its density. r²SCAN-D3 in the DFT code relaxed the atoms without spin, with the volume held, and HSE06 was run on the result. A gap lies between a cell's highest filled and lowest empty levels at Γ. The gap without tail states leaves about four orbitals per hundred atoms out of each band. The formation energy is from the elements' crystals, with no correction. The quench is many orders of magnitude faster than any real melt's, and the glass has no hydrogen or pores, so a deposited film may be denser or lighter. This composition may crystallise or unmix when it is really melted. The potentials' structures are approximate, which can leave the gaps a little too narrow, and the second's haven't been compared with measurements. No glass with Sb and without Ge was compared with measurements.", "check_against_measurements": "None of these values has been checked against measurements.", "atoms_in_the_cell": {"As": 13, "Sb": 19, "Se": 48}, "shows_crystalline_order": false, "formation_energy_ev_per_atom": -0.122, "r2scan_gap_ev": null, "r2scan_gap_without_tail_states_ev": 1.563, "hse06_gap_ev": null, "hse06_gap_without_tail_states_ev": 1.988, "relaxation": {"converged": true, "largest_force_left_ev_per_angstrom": 0.022}, "structure_from_the_learned_potential": {"cubic_cell_side_angstrom": 13.381, "positions_angstrom": {"As": [[1.613, 1.058, 10.173], [0.387, 3.054, 11.121], [10.708, 4.864, 1.139], [11.269, 6.307, 7.316], [5.014, 3.186, 12.455], [5.711, 10.945, 10.085], [12.183, 8.891, 5.402], [10.551, 12.343, 2.703], [5.982, 7.486, 8.267], [10.608, 7.883, 12.672], [12.439, 0.933, 0.357], [0.22, 11.133, 8.808], [8.413, 10.04, 0.878]], "Sb": [[6.3, 6.834, 4.0], [4.372, 6.129, 1.107], [6.346, 10.952, 4.333], [7.56, 1.089, 9.026], [8.205, 9.745, 7.839], [0.628, 6.562, 0.285], [8.103, 4.94, 10.394], [1.23, 5.599, 8.349], [7.925, 4.2, 6.586], [2.953, 11.291, 6.184], [6.822, 13.197, 12.803], [2.376, 12.875, 3.035], [10.184, 12.216, 10.252], [1.102, 1.949, 5.614], [7.286, 3.364, 2.278], [9.164, 0.849, 5.44], [0.5, 5.667, 4.293], [13.089, 10.662, 13.294], [2.87, 8.531, 10.551]], "Se": [[10.897, 5.518, 12.164], [9.04, 6.375, 8.285], [8.267, 1.551, 11.506], [0.553, 7.436, 10.123], [6.264, 9.827, 1.968], [8.339, 13.159, 2.988], [10.636, 12.673, 0.248], [12.132, 3.249, 5.833], [6.464, 3.505, 8.847], [9.721, 2.123, 7.973], [2.343, 4.26, 5.512], [12.828, 3.814, 9.058], [10.836, 6.889, 4.985], [11.577, 8.66, 7.737], [10.046, 9.98, 2.69], [6.869, 2.069, 5.344], [11.977, 7.895, 1.302], [6.168, 6.697, 10.531], [12.103, 10.364, 10.694], [2.051, 6.973, 2.488], [3.676, 8.035, 8.001], [13.229, 0.192, 8.74], [11.702, 2.004, 11.698], [4.852, 4.674, 3.214], [6.752, 4.734, 13.351], [5.701, 5.789, 6.387], [0.894, 12.968, 12.886], [8.088, 10.66, 10.919], [8.416, 5.398, 3.603], [9.649, 2.748, 0.951], [0.823, 11.601, 4.671], [5.075, 13.135, 10.846], [1.065, 1.713, 3.025], [0.959, 7.88, 5.678], [8.455, 7.693, 0.323], [6.117, 11.392, 7.752], [3.021, 2.281, 8.555], [4.109, 9.597, 4.579], [3.16, 4.352, 9.631], [2.377, 11.026, 9.866], [1.914, 9.253, 13.236], [3.052, 4.237, 13.344], [3.966, 0.081, 5.043], [8.052, 9.192, 5.278], [13.011, 4.233, 1.368], [5.247, 1.474, 0.779], [9.998, 11.724, 7.695], [10.696, 2.507, 4.102]]}}, "structure_relaxed_by_dft": {"cubic_cell_side_angstrom": 13.381, "positions_angstrom": {"As": [[1.829, 1.026, 10.164], [0.477, 2.97, 11.074], [10.65, 5.017, 1.057], [11.183, 6.479, 7.676], [5.055, 2.932, 12.512], [5.937, 10.698, 10.086], [11.883, 9.006, 5.701], [10.601, 12.318, 2.582], [5.699, 7.431, 8.057], [10.742, 7.842, 12.324], [12.462, 0.971, 0.409], [0.415, 10.991, 9.275], [8.494, 10.042, 0.815]], "Sb": [[5.785, 6.629, 4.19], [4.185, 5.744, 1.307], [6.006, 10.849, 3.931], [7.887, 0.79, 9.095], [7.965, 9.655, 7.419], [0.676, 6.392, 0.256], [7.906, 4.954, 10.39], [1.256, 5.826, 8.492], [8.162, 3.936, 6.809], [2.57, 11.129, 5.997], [7.138, 13.177, 12.81], [2.463, 13.134, 3.147], [9.977, 12.146, 9.299], [1.098, 2.219, 5.739], [7.26, 3.426, 2.393], [9.44, 0.999, 5.071], [0.261, 5.765, 4.37], [0.343, 10.786, 0.247], [2.986, 8.607, 10.837]], "Se": [[10.91, 5.463, 12.028], [8.958, 6.587, 8.58], [8.342, 1.691, 11.537], [0.666, 7.544, 10.493], [6.193, 9.739, 1.561], [8.443, 13.337, 2.822], [10.847, 12.518, 0.196], [12.107, 3.405, 5.888], [6.508, 3.454, 8.765], [9.846, 2.135, 8.032], [2.166, 4.617, 5.74], [12.838, 3.909, 9.145], [10.583, 6.978, 5.348], [11.427, 8.839, 8.093], [10.008, 10.009, 2.717], [7.059, 2.025, 5.367], [12.146, 8.016, 0.948], [5.941, 6.693, 10.377], [12.484, 10.831, 11.31], [1.935, 6.887, 2.556], [3.421, 7.946, 7.963], [0.308, 13.343, 8.631], [11.884, 1.675, 11.562], [4.645, 4.263, 3.353], [6.554, 4.644, 0.014], [5.588, 5.475, 6.516], [1.273, 13.3, 0.071], [8.358, 10.422, 10.505], [8.094, 5.697, 3.392], [9.664, 2.859, 1.115], [0.577, 11.919, 4.479], [5.326, 12.834, 10.993], [1.331, 2.051, 3.168], [0.721, 8.054, 5.66], [8.623, 7.749, 0.125], [5.913, 11.265, 7.735], [3.107, 2.353, 8.568], [3.7, 9.707, 4.071], [3.18, 4.434, 9.639], [2.649, 11.08, 10.086], [2.469, 9.358, 0.024], [2.985, 3.831, 0.049], [3.828, 13.337, 5.478], [7.504, 8.931, 4.929], [12.913, 4.256, 1.367], [5.335, 1.184, 0.765], [9.549, 11.635, 6.736], [10.823, 2.964, 3.905]]}}, "notes_on_the_results": {"why_null": "Values of r2scan_gap_ev and hse06_gap_ev that aren't known to be sound are left out."}, "run_times": ["the first learned potential's quench at 0.5 K/ps in LAMMPS, 4 melts to a run, 4 runs (400 atoms): 6,235 to 6,704 s each on 4 vCPUs (AMD EPYC).", "the second learned potential's quench at 0.5 K/ps in LAMMPS, 16 melts to a run: 4,517 s on 16 vCPUs (Intel Xeon).", "the second learned potential's quench of small cells in LAMMPS, 6 cells to a run: 166 s on 8 vCPUs (AMD EPYC).", "r²SCAN-D3 relaxation of the atoms in the DFT code, 6 cells to a run: 1,053 s on 16 vCPUs (Intel Xeon).", "HSE06 single point, 6 cells to a run: 517 s on 16 vCPUs (Intel Xeon).", "r²SCAN-D3 single point, 6 cells to a run: 95 s on 16 vCPUs (Intel Xeon)."]}